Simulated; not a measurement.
{"formula": "CmI2Cl", "space_group": "C2/m", "property": "orbital make-up of the electronic states", "method": {"name": "r²SCAN+rVV10, with Löwdin's projections of the states", "program": "our DFT code", "known_error": "In our tests on 61 crystals, our DFT code and VASP agreed within 0.05 eV on a centre and 1 point on a share nine times in ten, but another choice of orbitals often changes a share by 10 to 60% of itself, and typically moves a centre by 0.1 eV, or by 0.3 for an early metal's d and 0.7 for a metal's p."}, "notes": ["Our DFT code projects the states on free atoms' orbitals, made orthogonal by Löwdin's method, and our own script averages over energy, so counts and shares are approximate.", "A shell's centre is the mean energy of the middle 80% of its filled states, over all its element's atoms, and its marks are the means around their 10% and 90% points. Its count includes its share of the bonds, so a formally empty shell has one too.", "Energies are from the valence-band top, and states are counted down to −12 eV, or −17 for Cm 6d, I 5p and Cl 3p. A shell may have gaps between its marks, so its centre is a mean and needn't be a level. Weight in a distant band can pull a mark far out, and the centre too.", "In reality the 5f states of Cm are much changed by spin–orbit coupling and by correlation, which are left out, so their figures are only a rough guide.", "The shares of the highest filled and the lowest empty state are means over any states that are degenerate with them. Those within 0.3 eV can differ, since a flatter band nearby can outweigh that state.", "The rest of the states lies in shells that aren't named, such as most elements' outer s, or in no orbital, as between the atoms. Most metals' empty p shells aren't projected on, so their neighbours' counts and shares take in part of that weight.", "The d shell of Cm is wide enough to take in part of the neighbours' states, so its weight in the filled states can be too high.", "These states are calculated without spin–orbit coupling, which would split I 5p.", "The remaining notes are on the crystal's structure and ground state.", "Nearly all the compounds of Cm from which the hull is built are copies of like elements' compounds, so a missing competing phase is likelier than usual.", "The gap of a halide in r²SCAN+rVV10 is typically 25 to 35% too narrow, by our tests.", "With spin–orbit coupling a gap in r²SCAN+rVV10 is usually too narrow, so it needn't be nearer the real one than the gap without.", "r²SCAN+rVV10 can choose the wrong magnetic order, or give one to a crystal that really has none."], "values": {"filled_shells": {"Cm 6d": {"electrons_per_atom": 1.8, "centre_eV": null, "lower_mark_eV": null, "upper_mark_eV": -0.9}, "Cm 5f": {"electrons_per_atom": 7.1, "centre_eV": -2.47, "lower_mark_eV": -2.9, "upper_mark_eV": -1.8}, "I 5p": {"electrons_per_atom": 5.2, "centre_eV": -1.27, "lower_mark_eV": -2.5, "upper_mark_eV": -0.4}, "Cl 3p": {"electrons_per_atom": 5.3, "centre_eV": -2.86, "lower_mark_eV": -3.6, "upper_mark_eV": -1.5}}, "shares_within_0.3_eV_of_the_valence_band_top_percent": {"I 5p": 91, "Cm 5f": 4, "Cm 6d": 3, "Cl 3p": 2, "the rest": 1}, "shares_within_0.3_eV_of_the_conduction_band_bottom_percent": {"Cm 5f": 93, "Cm 6d": 3, "I 5p": 1, "Cl 3p": 1, "the rest": 2}, "shares_of_the_highest_filled_state_percent": {"I 5p": 90, "Cm 5f": 5, "Cm 6d": 3, "Cl 3p": 2, "the rest": 1}, "shares_of_the_lowest_empty_state_percent": {"Cm 5f": 92, "Cm 6d": 6, "I 5p": 1, "the rest": 2}}, "structure": {"cell": {"a": 7.659, "b": 12.623, "c": 7.291, "beta": 108.99}, "sites": [["Cm", "4g", 0, 0.1617, 0], ["I", "8j", 0.2491, 0.1672, 0.7434], ["Cl", "4i", 0.1924, 0, 0.219]], "relaxed_in": "r²SCAN+rVV10", "starting_structure": "a guess, made by putting other elements into another crystal's structure, with its cell estimated from like compounds, by learned potentials and a fit to DFT's volumes"}, "ground_state": {"method": "r²SCAN+rVV10", "program": "our DFT code", "energy_above_hull_meV_per_atom": 57, "magnetic_order": "antiferromagnetic"}, "notes_on_the_results": {"notes": ["Part of Cm 6d lies far down, among the s bands, which pull its lower mark down to −12.5 eV, and can pull its centre too, which comes out at −3.43 eV, so neither is given as a value."]}, "run_times": {"this_property": ["Our DFT code, r²SCAN+rVV10 single point with density of states (8 atoms, 4×4×4 k-mesh, 648-point k-mesh for the density of states, spin-polarised): 4.0 min on 16 vCPUs (Intel Xeon)."]}}